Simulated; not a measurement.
{"what": "One Ar atom of 35 eV hits fluorinated monoclinic HfO₂(-111), with 18.3 F per nm², along the normal, as an ion from a plasma would", "aimed_at": "a point 0.1 Å from the highest atom, which is F", "series": "Other records change one of the energy, the projectile, the angle, the aim and the surface.", "method": "Born–Oppenheimer dynamics on r²SCAN forces from plane-wave PAW DFT in VASP, at a cutoff of 400 eV, with the PAW files F_GW_new, Hf_sv_GW, O_GW_new and Ar_GW, the Γ point, Gaussian smearing of 0.08 eV and no dipole correction. Our script moved the atoms by velocity Verlet, with a varying time step. The slab was relaxed in r²SCAN, to forces of 0.04 eV/Å, and starts at rest, with no thermal or zero-point motion. The Ar arrives as a neutral atom with 35 eV far from the surface, and stands for an ion that has been neutralised on its way in. The atoms at the slab's back are on weak springs, with friction and a mass of at least 16 daltons, so that they take up the shock as a deep solid would. Atoms over 4.6 Å to the side of the first contact have a weaker friction, which takes up what would have spread sideways, unless the projectile has touched them or they're off their sites. Spin-polarised states are tried as atoms come loose. They're also tried every 70 steps while a bond is broken. If a trial's state is lower, and the atom or group that gains the moment is loose, that gets the difference back as motion, having been pulled back by too high a state. Otherwise the difference is lost. Whatever comes clear of the slab is taken out of the cell, and its energy is corrected for the rest of its way by calculating it and the slab apart. The run ends 60 fs after the last atom had 1 eV or was on its way out, or at a limit of time or steps. It goes on for up to 510 fs after the hardest collision while a halogen, or a projectile heavier than He, is driven in and most of the energy is potential, since it may then rebound. If a bond has changed, an atom other than H is over 2 Å from its place, or the slab has gained or lost an atom, it's then relaxed with its back held, which is a sudden quench.", "surface": "The slab was cut from the bulk crystal, with 3 trilayers, of which the lowest is held. Some of the top layer's O were each exchanged for two F, at places that were sought with the learned potential PET-MAD and ranked in r²SCAN+rVV10. That layer is an oxyfluoride, with about a quarter of the F below the surface. Its back has the same ending, which is held too. The cell is Hf₃₆O₄₈F₄₈, over 131 Å², and 10.8 Å thick. Here only 45 atoms count as its back, and the rest are free.", "known_errors": "This is one trajectory, and no yield or mean. The first collision changes smoothly with the aim and the energy, but what leaves and what damage stays can change wholly with a shift of a few tenths of an Å, as a real surface's vibrations would bring. The surface is undamaged, where one under a plasma is soon disordered. The electrons stay in their ground state, so an ion's neutralisation energy and any heating of the electrons are left out. The usual cells' sizes and frictions were tested with the learned potential NEP89 and a ZBL repulsion, on 780 impacts of Ar at 25 to 75 eV on 13 surfaces, against cells of about 800 to 1,500 atoms, which for the amorphous ones were wider but no deeper. The projectile's fate was the same in 97%, and the energy that it kept differed by a mean 0.4% of the impact's. Where either cell lost an atom off its top, both lost as many in about 70%. The counts of broken bonds differed by 28% of their mean. This sort of impact hasn't been checked against measurements.", "doubts": ["Some of these results are doubtful; see the notes after them."], "depths": "Depths count down from the host's top, which is the highest atom of its own elements in the slab at rest, outside any loose molecule, and are negative above that. Bonds are judged by distance.", "first_atoms_near_the_line_of_flight_in_r²SCAN": [{"atom": "F", "depth_Å": -1.78, "off_the_line_by_Å": 0.08, "bonded_to": "1 Hf", "its_shortest_bond_Å": 1.88, "Bader_charge_e": -0.63}, {"atom": "Hf", "depth_Å": 0.0, "off_the_line_by_Å": 0.69, "bonded_to": "3 O and 5 F", "its_shortest_bond_Å": 1.88, "Bader_charge_e": 2.75}, {"atom": "F", "depth_Å": 0.73, "off_the_line_by_Å": 1.37, "bonded_to": "3 Hf", "its_shortest_bond_Å": 2.18, "Bader_charge_e": -0.79}, {"atom": "O", "depth_Å": 1.71, "off_the_line_by_Å": 1.51, "bonded_to": "3 Hf", "its_shortest_bond_Å": 2.05, "Bader_charge_e": -1.29}], "the_trajectory_in_r²SCAN": {"fs": 532, "steps": 222, "the_projectile's_greatest_depth_Å": -2.52, "its_closest_approaches_Å": {"F": 1.42, "Hf": 2.75}, "falls_to_a_lower_electronic_state": ["0.01 eV at 74 fs, of which 0.01 went back into motion"], "what_came_clear": [{"what": "F", "through": "the top", "clear_after_fs": 101, "from_depths_Å": [-1.0], "kinetic_energy_far_away_eV": 4.42, "degrees_from_the_normal": 44, "cost_of_the_rest_of_its_way_when_taken_out_eV": 0.57}, {"what": "Ar", "through": "the top", "clear_after_fs": 172, "kinetic_energy_far_away_eV": 0.22, "degrees_from_the_normal": 43, "turned_by_degrees": 137, "cost_of_the_rest_of_its_way_when_taken_out_eV": 0.02}], "greatest_kinetic_energy_of_one_of_the_slab's_atoms_eV": {"O": {"in_the_trajectory": 1.15, "from_a_head-on_collision_of_two_free_atoms": 28.59}, "Hf": {"in_the_trajectory": 7.36, "from_a_head-on_collision_of_two_free_atoms": 20.92}, "F": {"in_the_trajectory": 19.51, "from_a_head-on_collision_of_two_free_atoms": 30.58}}, "where_the_energy_is_at_the_end_eV": {"the_motion_of_all_that_left": 4.64, "the_motion_of_all_that_stayed": 4.52, "potential_energy": 12.66, "taken_up_by_friction": 13.97, "lost_in_changes_of_electronic_state": 0.01, "lost_by_the_total's_error": -0.8}, "some_steps": {"columns": ["fs", "the projectile's depth, Å", "its kinetic energy, eV", "its nearest atom, Å", "the slab's kinetic energy, eV", "the potential energy, eV"], "rows": [[1.0, -5.0, 35.0, "F 3.22", 0.0, 0.0], [6.0, -4.35, 34.85, "F 2.57", 0.0, 0.15], [11.0, -3.7, 32.81, "F 1.94", 0.06, 2.1], [16.6, -3.07, 19.6, "F 1.45", 3.24, 12.18], [19.4, -2.83, 10.12, "F 1.43", 8.29, 16.53], [42.1, -2.58, 0.22, "F 2.76", 24.18, 10.59], [82.7, -2.87, 0.24, "F 2.95", 16.53, 17.42], [124.0, -3.22, 0.25, "F 3.46", 8.99, 19.29], [166.0, -3.57, 0.24, "F 3.61", 8.05, 18.69], [208.0, null, null, null, 8.05, 17.31], [502.0, null, null, null, 4.62, 12.98]]}}, "the_hardest_collision": {"about": "The step with the greatest force on the projectile, before anything had left. Its potential energy counts from the slab at rest and the projectile far away, and is a single point in each method on r²SCAN's structures.", "fs": 19.4, "depth_Å": -2.83, "nearest_atom": "F", "distance_Å": 1.43, "r²SCAN_force_eV_per_Å": 41.7, "the_projectile's_kinetic_energy_eV": 10.12, "potential_energy_eV": {"r²SCAN": 16.53, "r²SCAN+rVV10": 16.41, "PBEsol": 15.88, "RPBE": 16.96}, "the_methods'_spread": "1.08 eV, which is 3% of the impact's energy"}, "afterwards": {"about": "The slab was relaxed in r²SCAN to forces of 0.07 eV/Å, which can leave a few tenths of an eV of strain. The lasting energy is that of this slab, and of each atom or group that was taken out, relaxed and at rest, over the untouched slab's and the free projectile's. The other methods' are single points on r²SCAN's structures.", "lasting_energy_eV (negative is downhill)": {"r²SCAN": 8.08, "r²SCAN+rVV10": 8.22, "PBEsol": 8.38, "RPBE": 7.43}, "methods_on_its_sign": "they agree", "starting_places_with_no_like_atom_within_1_Å": "1 O and 6 F", "net_moment_before_and_after_μB": [0.0, 1.0], "the_furthest_moves_of_over_1_Å": ["F from -0.07 -0.04 1.78 to 0.90 1.29 -0.23", "F from 0.90 1.03 -0.73 to 1.17 -0.45 -2.01", "O from 0.74 -1.31 -1.71 to 0.73 -2.81 -1.68", "F from 1.18 -3.81 -1.08 to 1.64 -3.81 0.29", "F from -3.48 -3.10 1.19 to -2.94 -2.75 2.29", "F from 5.54 -3.72 1.78 to 6.66 -3.33 1.34", "F from 0.50 -4.69 0.96 to -0.48 -4.30 1.39"]}, "starting_structure": {"about": "36 atoms at and beneath the first contact, relaxed in r²SCAN. All places are in Cartesian Å, with x and y from the aim, and z from the host's top. The line of flight crosses x = y = 0 at z = 1.78.", "cell": [[11.87, 0.0, 0.0], [-4.945, 11.033, 0.0], [0.0, 0.0, 24.8]], "r²SCAN_gap_on_these_k-points_eV": 5.22, "atoms": ["F -0.07 -0.04 1.78", "F 2.78 0.57 1.19", "F -3.48 -3.10 1.19", "F 1.16 2.67 0.96", "F 0.50 -4.69 0.96", "F -2.52 -0.50 0.89", "F 1.35 -1.73 0.64", "F -4.25 1.95 0.64", "F -1.35 1.63 0.33", "F 4.25 -2.04 0.33", "Hf -0.41 -0.56 0.00", "O -1.24 -2.39 -0.09", "Hf 2.93 1.73 -0.30", "Hf -3.33 -1.95 -0.29", "Hf -0.16 3.09 -0.48", "Hf -0.82 -4.26 -0.48", "F 0.90 1.03 -0.73", "Hf 2.49 -2.10 -0.98", "Hf -3.12 1.58 -0.98", "F 1.18 -3.81 -1.08", "F 1.84 3.54 -1.08", "F -4.43 -0.13 -1.09", "O 3.37 -0.24 -1.21", "O -2.23 3.44 -1.21", "O -1.97 -0.15 -1.43", "O 0.74 -1.31 -1.71", "O -0.16 2.68 -2.42", "O 2.65 1.72 -2.73", "O -3.62 -1.96 -2.73", "O -2.83 1.67 -3.07", "O 2.78 -2.01 -3.08", "Hf -2.33 -0.39 -3.55", "O -1.23 -2.18 -3.54", "Hf 0.72 -1.55 -3.77", "O -0.39 0.24 -3.78", "Hf 0.91 1.79 -3.97"]}, "notes_on_the_results": {"doubts": ["The total energy rose by up to 0.80 eV (2% of the impact's energy)."]}, "run_times": ["r²SCAN relaxation in VASP (132 atoms): 1,731 s on 32 vCPUs (AMD EPYC).", "single points of a free atom or molecule in VASP, in several spin states (r²SCAN), 2 runs (1 atoms): 32 to 80 s each on 16 vCPUs (AMD EPYC).", "a leg of a r²SCAN trajectory in VASP, 9 runs (133 atoms): 819 to 9,979 s each on 32 vCPUs (AMD EPYC, Intel Xeon).", "single points in VASP (r²SCAN, r²SCAN+rVV10, PBEsol, RPBE), 3 runs (131 to 133 atoms): 383 to 1,122 s each on 32 vCPUs (AMD EPYC).", "single points of a free atom or molecule in VASP, in several spin states (r²SCAN, r²SCAN+rVV10, PBEsol, RPBE), 2 runs (1 atoms): 54 to 267 s each on 16 vCPUs (AMD EPYC).", "r²SCAN relaxation in VASP, after an impact (131 atoms): 6,218 s on 32 vCPUs (AMD EPYC).", "r²SCAN single point in VASP, with Bader's charges by critic2 (132 atoms): 262 s on 32 vCPUs (AMD EPYC)."]}